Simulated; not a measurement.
{"formula": "Hf5Ge3N", "space_group": "P6_3/mcm", "property": "plasma frequency and Fermi velocity", "method": {"name": "r²SCAN", "program": "The DFT code and BoltzTraP2 26.3.1", "known_error": "In our tests on 28 metals, its plasma frequencies missed the measured ones by 13% in the median and were mostly too high, most of all in the magnets Fe and FeSn, at 1.7 and 2.6 times the measured."}, "notes": ["BoltzTraP2 interpolated the bands from 84 irreducible k-points. The sums over the Fermi surface are at 300 K, without spin–orbit coupling. The plasma frequency is Drude's, unscreened. All electrons are taken to have one mean free path λ, which isn't calculated. Correlations that make electrons heavier are left out."], "structure": {"cell": {"a": 7.88, "c": 5.581}, "sites": [["Hf", "4d", "1/3", "2/3", 0], ["Hf", "6g", 0.2334, 0, 0.25], ["Ge", "6g", 0.5964, 0, 0.25], ["N", "2b", 0, 0, 0]], "relaxed_in": "r²SCAN", "starting_structure": "a guess, made by putting other elements into a known structure and scaling its cell"}, "values": {"plasma_frequency_eV": 2.71, "rms_fermi_velocity_1e5_m_per_s": 3.89, "resistivity_times_mean_free_path_1e-16_ohm_m2": 27.3, "lowest_plasma_frequency_eV": 2.31, "highest_plasma_frequency_eV": 3.39, "resistivity_times_mean_free_path_along_best_axis_1e-16_ohm_m2": 19.3, "resistivity_times_mean_free_path_along_worst_axis_1e-16_ohm_m2": 34.4}, "ground_state": {"method": "r²SCAN", "program": "dft", "energy_above_hull_meV_per_atom": 0, "magnetic_order": "none"}, "notes_on_the_results": {"notes": ["The plasma frequency is 2.31 eV in the ab plane and 3.39 along c, with a root mean square of 2.71. On their own k-mesh, these sums have 0.31 states per eV and atom at the Fermi level.", "The resistivity times λ is 34.4 × 10⁻¹⁶ Ω m² in the ab plane and 19.3 along c, with a harmonic mean of 27.3."]}, "run_times": {"this_property": ["r²SCAN single point with band energies, 3 runs (18 atoms, 175 k-points): from 12 s (bands at 35 k-points) to 61 s (bands at 320 k-points) on 16 vCPUs (AMD EPYC), summing to 90 s.", "BoltzTraP2, band interpolation and Boltzmann transport, 2 runs (18 atoms): 2 s (6 bands, 35 irreducible k-points) and 3 s (8 bands, 84 irreducible k-points) on 4 vCPUs (AMD EPYC).", "Together these used 24 vCPU-minutes."]}}